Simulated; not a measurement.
{"formula": "Cu6TiNbS8", "space_group": "P-4m2", "property": "Bader charges", "method": {"name": "r²SCAN, with Bader's analysis of the density", "program": "our DFT code", "known_error": "In our tests on over 100 crystals, our DFT code's and VASP's mean charges of an element differed by 0.01 e in the median, and by about 0.3 e at most, in perchlorates, where our DFT code's match a calculation with all the electrons."}, "notes": ["Sites are numbered by element in the order of the structure's list, and are given only where an element's atoms differ by 0.05 e or more.", "A Bader charge is not an oxidation state: in a salt it's usually smaller, and in an alloy it also counts how the atoms share the space.", "Our own script averages the atoms' charges, and gives any maximum of the density on a bond between two like atoms of a non-metal or metalloid to those atoms.", "Electrons between the atoms, as in an electride, count as an atom's unless the density has a maximum there."], "values": {"mean_charges_e": {"Cu": 0.51, "Ti": 1.66, "Nb": 1.72, "S": -0.81}, "charges_of_unlike_sites_e": {"S1": -0.77, "S2": -0.84}, "mean_basin_volumes_Å3": {"Cu": 14.2, "Ti": 9.1, "Nb": 12.7, "S": 27.7}}, "structure": {"cell": {"a": 7.741, "c": 5.478}, "sites": [["Cu", "1a", 0, 0, 0], ["Cu", "1b", 0.5, 0.5, 0], ["Cu", "4i", 0.2511, 0.2511, 0.5], ["Ti", "1c", 0.5, 0.5, 0.5], ["Nb", "1d", 0, 0, 0.5], ["S", "4j", 0.2433, 0, 0.2575], ["S", "4k", 0.2615, 0.5, 0.2606]], "relaxed_in": "r²SCAN", "starting_structure": "a guess, made by putting other elements into another crystal's structure, and relaxing or resizing it with learned potentials"}, "ground_state": {"method": "r²SCAN", "program": "our DFT code", "energy_above_hull_meV_per_atom": 13, "magnetic_order": "none"}, "notes_on_the_results": {"notes": ["The remaining notes are on the crystal's structure and ground state.", "The ground state's Fermi level lies about 0.2 eV below a gap of about 1.8 eV, with 1 hole between them for every 16 atoms."]}, "run_times": {"this_property": ["Our DFT code, r²SCAN single point with Bader charges (16 atoms, 648 k-points): 29 s on 16 vCPUs (AMD EPYC)."]}}